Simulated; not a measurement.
{"formula": "Rb2LiBS3", "space_group": "C2", "property": "effective masses", "method": {"name": "r²SCAN+rVV10 without spin–orbit coupling or phonons, as the bare bands' conductivity masses, averaged over each edge's carriers at 300 K", "program": "The DFT code and BoltzTraP2 26.3.1", "known_error": "We have no test on bands as narrow as its holes', whose masses depend strongly on the functional, and whose real carriers often hop as small polarons, while in our tests the electrons' masses of 12 semiconductors were 8% off HSE06's."}, "notes": ["A carrier's mass is the harmonic mean over directions.", "The distance to the next band is the least at one k-point, among the states within 0.1 eV of the edge.", "Coordinates of k are in the reciprocal axes of the conventional cell.", "The remaining notes are on the crystal's structure and ground state.", "The gap in r²SCAN+rVV10 is typically 20 to 30% too narrow, by our tests."], "values": {"electron_mass_mₑ": 2.6, "electron_masses_by_direction_mₑ": {"along b": 1.8, "along a": 1.8, "normal to the ab plane": 14}, "electron_density_of_states_mass_mₑ": 4.8, "effective_density_of_conduction_states_at_300_K_per_cm3": 2.6e+20, "conduction_bottom_at": "near k = (0.03, 0.64, −0.07)", "distance_to_the_next_conduction_band_eV": 0.11, "hole_mass_mₑ": 5.0, "hole_masses_by_direction_mₑ": {"at 7° from c": 2.6, "along b": 5.5, "at 7° from the normal to the bc plane": 32}, "hole_density_of_states_mass_mₑ": 7.5, "effective_density_of_valence_states_at_300_K_per_cm3": 5.1e+20, "valence_top_at": "zone-boundary point k = (1, 0, 0)", "distance_to_the_next_valence_band_eV": 0.02}, "structure": {"cell": {"a": 10.69, "b": 7.491, "c": 9.067, "beta": 105.86}, "sites": [["Rb", "2a", 0, 0, 0], ["Rb", "2b", 0, 0.2115, 0.5], ["Rb", "4c", 0.1615, 0.7143, 0.691], ["Li", "4c", 0.1291, 0.4501, 0.9804], ["B", "4c", 0.161, 0.6787, 0.2281], ["S", "4c", 0.071, 0.468, 0.2257], ["S", "4c", 0.15, 0.8643, 0.3512], ["S", "4c", 0.2381, 0.1941, 0.907]], "relaxed_in": "r²SCAN+rVV10", "starting_structure": "a guess, made by putting other elements into another crystal's structure, and relaxing or resizing it with learned potentials"}, "ground_state": {"method": "r²SCAN+rVV10", "program": "dft", "energy_above_hull_meV_per_atom": 0, "magnetic_order": "none"}, "run_times": {"this_property": ["r²SCAN+rVV10 single point with band energies, 5 runs (14 atoms, 30 k-points): from 9 s (bands at 57 k-points) to 23 s (bands at 320 k-points) on 16 vCPUs (AMD EPYC), summing to 91 s.", "r²SCAN+rVV10 single point with band energies (14 atoms, 30 k-points, bands at 1 k-point): 11 s on 4 vCPUs (Intel Xeon).", "BoltzTraP2, band interpolation and Boltzmann transport (14 atoms, 4 bands, 391 irreducible k-points): 5 s on 4 vCPUs (Intel Xeon).", "Together these used 25 vCPU-minutes."]}}